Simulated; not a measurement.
{"series": "Wet etching by HF₂⁻, with 3 further water molecules: Si–Si bonds of a centre with H in cages cut from silicon", "what_changes": "the site", "about": "These values are gathered from the members' own records, and the series may have further members that aren't given here. A pair of members is compared in the methods that have both. The methods disagree on it if two put it in opposite orders, each by more than any stated margin, and it's otherwise too close to tell if one is within that margin. Signs are counted likewise. A percentage is null where the mean size is within the margin. Agreement between methods doesn't show that they're right.", "quantities": [{"quantity": "the free-energy barrier at 25 °C, in kJ/mol, as the largest rise from the separate reactants, their complex or an intermediate", "methods_and_checks": ["Each cluster is a free molecule, whose name gives the bond that breaks after a dash, or as atoms 1 and 2 of its SMILES, and one step's rate isn't a film's etch rate. The functionals' values are def2-TZVPD single points by PySCF 2.15.1, in SMD water unless another continuum is named, on B3LYP-D4's structures, which a learned potential proposed, and with B3LYP-D4's vibrations. Any CCSD(T) is Psi4 1.11's DLPNO, with MP2's correction to the basis limit and ωB97M-V's solvation. The separate reactants are the cluster alone, and the etchant with its waters, each at 1 mol/L but for water, which is pure. Every method's barrier is along the path whose top is the lowest found by ωB97M-V, though it may start from a minimum beside that path, and every method's highest free energy is on that same path, which needn't be the lowest by the other methods. These calculations missed their check against measurements. ωB97M-V's barriers are 13 kJ/mol (17%) off on average for molecules in water, and order 49 of 53 clearly different pairs rightly, but its differences are about as far off as the measured ones are large. Against films' etch rates it's 27 kJ/mol (30%) off for Si, Ge and their compounds, and 44 (54%) too low for metals' oxides. It orders only 24 of 35 clear pairs of films rightly, and wrongly makes nitride faster than silica in dilute HF, and Ge slower than Si in H₂O₂."], "members": [{"member": "SiH–Si at a corner of a ten-atom cage cut from silicon and capped with H, as on a (111) face", "note": "Associative. Its record lists a doubt.", "ωB97M-V": 122.6, "PBE0-D3(BJ)": 134.8, "r²SCAN-D4": 125.6, "LC-ωPBE-D3(BJ)": 148.0, "ωB97M-V in C-PCM": 122.8}, {"member": "SiH₂–Si on an edge of a ten-atom cage cut from silicon and capped with H, as on a (100) face", "note": "Associative. Its record lists a doubt.", "ωB97M-V": 98.3, "PBE0-D3(BJ)": 109.3, "r²SCAN-D4": 100.3, "LC-ωPBE-D3(BJ)": 131.5, "ωB97M-V in C-PCM": 95.0}, {"member": "SiH–Si across the dimer of a nine-atom cage cut from Si(100) and capped with H", "note": "Associative.", "ωB97M-V": 83.3, "PBE0-D3(BJ)": 90.1, "r²SCAN-D4": 82.8, "LC-ωPBE-D3(BJ)": 106.5, "ωB97M-V in C-PCM": 83.8}, {"member": "SiH–Si under the dimer of a nine-atom cage cut from Si(100) and capped with H", "note": "Associative.", "ωB97M-V": 113.0, "PBE0-D3(BJ)": 119.5, "LC-ωPBE-D3(BJ)": 134.1, "ωB97M-V in C-PCM": 112.6}]}, {"quantity": "the path's highest free energy above the separate reactants at 25 °C, in kJ/mol", "methods_and_checks": ["Each cluster is a free molecule, whose name gives the bond that breaks after a dash, or as atoms 1 and 2 of its SMILES, and one step's rate isn't a film's etch rate. The functionals' values are def2-TZVPD single points by PySCF 2.15.1, in SMD water unless another continuum is named, on B3LYP-D4's structures, which a learned potential proposed, and with B3LYP-D4's vibrations. Any CCSD(T) is Psi4 1.11's DLPNO, with MP2's correction to the basis limit and ωB97M-V's solvation. The separate reactants are the cluster alone, and the etchant with its waters, each at 1 mol/L but for water, which is pure. Every method's barrier is along the path whose top is the lowest found by ωB97M-V, though it may start from a minimum beside that path, and every method's highest free energy is on that same path, which needn't be the lowest by the other methods. These calculations missed their check against measurements. ωB97M-V's barriers are 13 kJ/mol (17%) off on average for molecules in water, and order 49 of 53 clearly different pairs rightly, but its differences are about as far off as the measured ones are large. Against films' etch rates it's 27 kJ/mol (30%) off for Si, Ge and their compounds, and 44 (54%) too low for metals' oxides. It orders only 24 of 35 clear pairs of films rightly, and wrongly makes nitride faster than silica in dilute HF, and Ge slower than Si in H₂O₂."], "members": [{"member": "SiH–Si at a corner of a ten-atom cage cut from silicon and capped with H, as on a (111) face", "ωB97M-V": 122.6, "PBE0-D3(BJ)": 134.8, "r²SCAN-D4": 125.6, "LC-ωPBE-D3(BJ)": 148.0, "ωB97M-V in C-PCM": 122.8}, {"member": "SiH₂–Si on an edge of a ten-atom cage cut from silicon and capped with H, as on a (100) face", "ωB97M-V": 98.3, "PBE0-D3(BJ)": 109.3, "r²SCAN-D4": 100.3, "LC-ωPBE-D3(BJ)": 131.5, "ωB97M-V in C-PCM": 95.0}, {"member": "SiH–Si across the dimer of a nine-atom cage cut from Si(100) and capped with H", "ωB97M-V": 83.3, "PBE0-D3(BJ)": 90.1, "r²SCAN-D4": 82.8, "LC-ωPBE-D3(BJ)": 106.5, "ωB97M-V in C-PCM": 83.8}, {"member": "SiH–Si under the dimer of a nine-atom cage cut from Si(100) and capped with H", "ωB97M-V": 113.0, "PBE0-D3(BJ)": 119.5, "LC-ωPBE-D3(BJ)": 134.1, "ωB97M-V in C-PCM": 112.6}]}]}